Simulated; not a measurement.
{"formula": "Hf2Mn3Ga", "space_group": "P6_3/mmc", "property": "a calculation that gave no result", "of": {"calculation": "magnetocrystalline anisotropy", "settings": {"functional": "r2SCAN", "self-consistent": false}}, "method": {"name": "magnetocrystalline anisotropy, for the crystal as relaxed in r²SCAN", "program": "dft"}, "notes": ["The remaining notes are on the crystal's structure and ground state.", "r²SCAN can give a metal moments that are too large, or that the real one lacks, and can choose the wrong order.", "r²SCAN's large moments on Mn made several metals' volumes over 5% too large in our tests."], "caution": "The crystal's structure or ground state is in some doubt; see the notes after the results.", "structure": {"cell": {"a": 5.24, "c": 8.256}, "sites": [["Hf", "4f", "1/3", "2/3", 0.0551], ["Mn", "6h", 0.8295, 0.659, 0.25], ["Ga", "2a", 0, 0, 0]], "relaxed_in": "r²SCAN", "starting_structure": "a guess, made by putting other elements into a structure that a learned potential had relaxed, and scaling its cell"}, "ground_state": {"method": "r²SCAN", "program": "dft", "energy_above_hull_meV_per_atom": 0, "magnetic_order": "antiferromagnetic"}, "notes_on_the_results": {"notes": ["The anisotropy is not settled, since the spins' response to spin–orbit coupling comes out unstable. An unstable response may be the method's fault, or the calculated collinear order may be no minimum.", "The remaining notes are on the crystal's structure and ground state.", "In its magnetic order, a distortion shifts atoms by up to 0.05 Å, which is averaged out in the structure that is given."]}, "run_times": {"this_calculation": ["r²SCAN single point with force-theorem magnetic anisotropy, stopped by an error, 3 runs (24 atoms, 108 k-points, spin-polarised): 3.0 to 8.5 min each on 16 vCPUs (Intel Xeon), summing to 17 min."]}}